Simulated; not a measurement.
{"reaction": "NiCl2 + CH3 → NiCl + CH3Cl", "what": "Abstraction in the gas: CH3 takes Cl from Ni.", "about": "One reaction of two uncharged molecules in the gas. The first is a precursor for atomic layer or chemical vapour deposition, a fragment of one or the product of its earlier exchanges, and the other a co-reactant, etchant, by-product or radical that it may meet. Such reactions run where doses overlap, and are only analogues of those on a surface. The reaction was listed by rule, so the same pair may react faster in another way, and its molecules may never have been made. Each is taken as a monomer, though some, such as BH3 and many of Al's, dimerise. Formulas show which atoms are joined, and no multiple bonds.", "method": {"program": "PySCF 2.15.1, in Gaussian basis sets with density fitting. Elements beyond Kr have scalar-relativistic core potentials, and lighter ones no relativity.", "search": "The learned potential OrbMol-v2 searched each molecule's shapes, conformers and spins. It sought the path from random guesses with the bonds half made, and by drawing the free molecules together, and followed each saddle down on both sides. Isomers of one complex are taken to interconvert freely.", "structures": "The lowest few forms of each molecule and the lowest path's saddles were relaxed in ωB97X-D3(BJ), in def2-TZVP with def2-SVP on C and H. So were that path's intermediates, and the reactants' complex and the deepest one where the potential binds them by over 34 kJ/mol, in one whole spin. That functional also gave the harmonic vibrations (by finite differences), the dipoles, the Mayer bond orders and the Hirshfeld charges, whose free atoms are spherical, spin-restricted Hartree–Fock ones.", "energies": "Single points on those structures in def2-TZVPD, with no counterpoise correction. ωB97M-V is the main method, and each molecule has the spin that is lowest in it. Open shells are unrestricted, and so is a singlet saddle, pair's complex or molecule with a partly filled d shell, where ωB97X-D3(BJ) finds that lower. Those states were tested for stability only in that functional, from which the others start. The d⁰ molecules of Cr, Ru and Os were tested too, unless a doubt says otherwise, but are taken as open shells only where all four functionals prefer that by 8 kJ/mol or more, since exact exchange favours it. Other singlet molecules are restricted and untested. r²SCAN has no exact exchange, and usually puts barriers too low. Spin–orbit coupling is left out, but for the levels of free O, OH and halogen atoms, which are from separate first-order PBE0 runs in our DFT code.", "CCSD(T)": "On restricted Hartree–Fock orbitals with a frozen core, in def2-TZVPP, plus MP2's change on going to def2-QZVPP. It isn't extrapolated to a complete basis. Transition metals' outer s and p shells, and the d shells of Ga to Br and In to I, are correlated in these valence bases with no counterpoise correction, which overbinds their saddles and complexes (by up to 26 kJ/mol, or 39%, in a few tests in MP2).", "thermal_terms": "Ideal gases at 1 bar, of rigid rotors with unscaled harmonic vibrations, each in one conformer. The entropy of modes under about 100 cm⁻¹ is damped by Grimme's formula. All the methods share these terms.", "rates": "Transition-state theory from the free reactants over each saddle, with Eckart's tunnelling. That is in series with their meeting, as hard spheres 5 Å across, and with the products' parting, by detailed balance with such a meeting (or for a single product, with its falling apart at kT/h). They're forward rates, in the limit of high pressure, with any complex in a steady state. An error of 10 kJ/mol changes one eightfold at 300 °C. The shared entropies' error can be tenfold too, and isn't in the spread."}, "known_errors": ["Against measurements on small molecules, ωB97M-V missed three of our five marks. Its reaction enthalpies are off by 7 kJ/mol on average (8%) in 27 cases with no transition metal, which passed, and by 20 (24%) in 14 with one, which missed. Its 16 rates of abstraction are off threefold on average, which passed. Its 12 other rates are off twentyfold, and their changes between like cases by 106%, which missed. The worst are its only two of transition metals: Ti(NMe2)4 with NH3 is ten million times too slow, for no known reason, and Fe(CO)4 with H2, which changes spin, 20,000 times too fast. Its 20 activation energies are off by 7 kJ/mol (42%), which missed. In that order CCSD(T), which lacks that Ti case, is off by 6%, 16%, elevenfold, eightfold and 21%. Four more cases have no calculated rate. Nearly all the rates are of silanes and germanes, and none is of Mo, W, Ru, Rh or Ir, nor of an exchange between centres, a silylation, an addition to an oxo or a transfer of O.", "In 47 random cases with a rate, most of them small, a separate search from other random starts gave one over ten times higher in 1 (2%), by 300,000 times, and over ten times lower in 2.", "DFT refines only the potential's lowest saddle for a stage, unless that fails. "], "molecules": {"NiCl2": {"spin": "triplet", "reacting_bonds": ["Ni–Cl 2.07 Å, order 1.15"], "charges_e": ["Ni +0.41"], "dipole_D": 0.01, "symmetry_number": 2}, "CH3": {"spin": "doublet", "dipole_D": 0.0, "symmetry_number": 6}, "NiCl": {"spin": "doublet", "charges_e": ["Ni +0.33"], "dipole_D": 5.6, "symmetry_number": 1}, "CH3Cl": {"spin": "singlet", "reacting_bonds": ["C–Cl 1.77 Å, order 0.97"], "charges_e": ["C -0.08"], "dipole_D": 1.95, "symmetry_number": 3}}, "reaction_enthalpy_at_298_K_kJ_mol": {"ωB97M-V": -8.0, "PW6B95-D3(BJ)": -3.4, "PBE0-D3(BJ)": 9.2, "r²SCAN-D4": 66.5, "CCSD(T)": 15.6, "range": "74.5 kJ/mol, 363% of their mean size", "signs": "differ"}, "of_which_zero_point_kJ_mol": 18.0, "reaction_entropy_at_298_K_J_mol_K": -3.1, "ωB97M-V_reaction_free_energy_at_1_bar_kJ_mol": {"100 °C": -7.1, "200 °C": -6.9, "300 °C": -6.5, "400 °C": -6.0}, "paths": [{"whole_spin": "doublet", "tries": 348, "path": "The lowest found. A lower one may exist.", "stages": [{"saddle_between": "the reactants' complex and an intermediate with both the old and the new bonds, by descents in DFT", "imaginary_mode_cm-1": "402i", "enthalpy_over_the_free_reactants_at_298_K_kJ_mol": {"ωB97M-V": -34.7, "PW6B95-D3(BJ)": -40.7, "PBE0-D3(BJ)": -35.5, "r²SCAN-D4": -32.9, "CCSD(T)": -43.7, "range": "10.8 kJ/mol, 29% of their mean size", "signs": "agree"}, "of_which_zero_point_kJ_mol": 16.4, "entropy_at_298_K_J_mol_K": -132.5, "parting": ["Ni–Cl 2.11 Å, order 0.74"], "forming": ["C–Cl 2.13 Å, order 0.54"], "other_bonds_between_the_two": ["Ni–C 2.18 Å, order 0.45"], "charge_on_the_first_reactants_atoms_e": -0.21, "spin_on_them": 1.09, "structure_Å": "Ni 0.00 0.00 0.00; Cl 0.22 -0.14 -2.09; Cl -0.23 0.18 2.09; C -1.35 1.50 0.83; H -2.10 0.99 0.21; H -1.79 1.94 1.73; H -0.72 2.21 0.29"}, {"no_barrier": "On the potential the free products can fall together into an intermediate with both the old and the new bonds with no barrier. ωB97X-D3(BJ) single points at 16 places on that approach, from +1 to -112 kJ/mol over those molecules in their lowest spins, show none over 4 kJ/mol, though one between two of them wouldn't show, and that functional and basis tend to bind more than ωB97M-V does."}], "lowest_complexes_found": [{"what": "an intermediate with both the old and the new bonds", "enthalpy_over_the_free_reactants_at_298_K_kJ_mol": {"ωB97M-V": -106.3, "PW6B95-D3(BJ)": -101.2, "PBE0-D3(BJ)": -95.2, "r²SCAN-D4": -58.5, "range": "47.8 kJ/mol, 53% of their mean size", "signs": "agree"}, "entropy_at_298_K_J_mol_K": -122.9, "parting": ["Ni–Cl 2.21 Å, order 0.49"], "forming": ["C–Cl 1.79 Å, order 0.90"], "charge_on_the_first_reactants_atoms_e": -0.19, "spin_on_them": 1.0}, {"what": "the reactants' complex", "enthalpy_over_the_free_reactants_at_298_K_kJ_mol": {"ωB97M-V": -108.6, "PW6B95-D3(BJ)": -116.0, "PBE0-D3(BJ)": -113.5, "r²SCAN-D4": -133.4, "range": "24.8 kJ/mol, 21% of their mean size", "signs": "agree"}, "entropy_at_298_K_J_mol_K": -127.6, "parting": ["Ni–Cl 2.08 Å, order 1.01"], "forming": ["C–Cl 2.98 Å, order 0.06"], "other_bonds_between_the_two": ["Ni–C 1.95 Å, order 0.84"], "charge_on_the_first_reactants_atoms_e": -0.14, "spin_on_them": 1.27}]}], "rates": {"°C": [100, 200, 300, 400], "log10_rate_constant_cm3_per_molecule_and_s": {"ωB97M-V": [-9.4, -9.6, -10.1, -10.4], "PW6B95-D3(BJ)": [-9.5, -9.5, -9.7, -10.0], "PBE0-D3(BJ)": [-10.8, -10.5, -10.5, -10.6], "r²SCAN-D4": [-18.8, -16.8, -15.5, -14.6], "CCSD(T)": [-11.7, -11.2, -10.9, -10.7], "range": [9.4, 7.3, 5.8, 4.6]}, "ωB97M-V_log10_chance_per_collision": [-0.1, -0.5, -0.9, -1.3], "ωB97M-V_limited_at_300_°C_by": "a saddle", "ωB97M-V_tunnelling_factor_at_the_highest_saddle": [1.0, 1.0, 1.0, 1.0]}, "doubts": ["Some of these results are doubtful; see the notes after them."], "notes_on_the_results": {"doubts": ["A complex mixes spins (⟨S²⟩ is 0.89 in ωB97M-V, for 0.75), so one determinant describes it poorly, and nothing was projected out.", "Its highest saddle lies below the free reactants in electronic energy, where transition-state theory overstates the rate. No barrier was sought on the way into the complex before it."]}, "run_times": ["search over shapes, conformers and spins, with the learned potential OrbMol-v2, 4 runs (2 to 5 atoms): 10 to 14 s each on 4 vCPUs (AMD EPYC, Intel Xeon).", "ωB97X-D3(BJ) relaxations and vibrations, and single points in four functionals, in PySCF, 2 runs (2 to 3 atoms): 50 to 596 s each on 16 vCPUs (AMD EPYC).", "ωB97X-D3(BJ) relaxations and vibrations, and single points in four functionals, in PySCF, 2 runs (4 to 5 atoms): 17 to 38 s each on 4 vCPUs (AMD EPYC).", "search for a reaction's path, with the learned potential OrbMol-v2, 2 runs (7 atoms): 112 to 211 s each on 16 vCPUs (AMD EPYC).", "ωB97X-D3(BJ) saddle search and vibrations, and single points in four functionals, in PySCF (7 atoms): 1,115 s on 8 vCPUs (AMD EPYC).", "ωB97X-D3(BJ) single points along a path, in PySCF (7 atoms): 1,341 s on 8 vCPUs (AMD EPYC).", "ωB97X-D3(BJ) relaxation of a complex, its vibrations, and single points in four functionals, in PySCF, 2 runs (7 atoms): 494 to 796 s each on 8 vCPUs (Intel Xeon).", "CCSD(T) in a triple-zeta basis, and MP2 in that and a quadruple-zeta one, in PySCF (7 atoms): 2,503 s on 16 vCPUs (AMD EPYC).", "CCSD(T) in a triple-zeta basis, and MP2 in that and a quadruple-zeta one, in PySCF (3 atoms): 410 s on 8 vCPUs (AMD EPYC).", "CCSD(T) in a triple-zeta basis, and MP2 in that and a quadruple-zeta one, in PySCF, 3 runs (2 to 5 atoms): 11 to 220 s each on 4 vCPUs (AMD EPYC)."]}